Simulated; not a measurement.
{"formula": "Zr5Ga2Se2", "space_group": "Cmce", "property": "orbital make-up of the electronic states", "method": {"name": "r²SCAN, with Löwdin's projections of the states", "program": "our DFT code", "known_error": "In our tests on 61 crystals, our DFT code and VASP agreed within 0.05 eV on a centre and 1 point on a share nine times in ten, but another choice of orbitals often changes a share by 10 to 60% of itself, and typically moves a centre by 0.1 eV, or by 0.3 for an early metal's d and 0.7 for a metal's p."}, "notes": ["Our DFT code projects the states on free atoms' orbitals, made orthogonal by Löwdin's method, and our own script averages over energy, so counts and shares are approximate.", "A shell's centre is the mean energy of the middle 80% of its filled states, over all its element's atoms, and its marks are the means around their 10% and 90% points. Its count includes its share of the bonds, so a formally empty shell has one too.", "Energies are from the Fermi level, and states are counted down to −17 eV. A shell may have gaps between its marks, so its centre is a mean and needn't be a level. Weight in a distant band can pull a mark far out, and the centre too.", "Densities of states are of both spins, and are converged to about 5%, except beside narrow peaks and in dips. Those at the Fermi level are averaged over about 0.1 eV, so beside a steep edge they take in its tail.", "The rest of the states lies in shells that aren't named, such as most elements' outer s, or in no orbital, as between the atoms. Most metals' empty p shells aren't projected on, so their neighbours' counts and shares take in part of that weight.", "These states are calculated without spin–orbit coupling, which would split Se 4p."], "values": {"filled_shells": {"Zr 4d": {"electrons_per_atom": 3.2, "centre_eV": -2.15, "lower_mark_eV": -6.3, "upper_mark_eV": -0.4}, "Ga 4s": {"electrons_per_atom": 1.1, "centre_eV": -6.93, "lower_mark_eV": -8.4, "upper_mark_eV": -4.6}, "Ga 4p": {"electrons_per_atom": 2.4, "centre_eV": -2.48, "lower_mark_eV": -5.8, "upper_mark_eV": -1.2}, "Se 4p": {"electrons_per_atom": 4.4, "centre_eV": -5.34, "lower_mark_eV": -6.4, "upper_mark_eV": -3.8}}, "states_at_the_fermi_level_per_eV_per_atom": 0.35, "mean_states_per_eV_per_atom_in_ranges_from_the_fermi_level": {"−1.5 to 0 eV": 0.62, "−0.3 to 0 eV": 0.32, "0 to 0.3 eV": 0.53, "0 to 1.5 eV": 0.6}, "shares_at_the_fermi_level_percent": {"Zr 4d": 86, "Se 4p": 4, "Ga 4p": 4, "the rest": 6}, "states_at_the_fermi_level_per_eV_per_atom_of_its_element": {"Zr 4d": 0.55, "Ga 4s": 0.005, "Ga 4p": 0.058, "Se 4p": 0.058}}, "structure": {"cell": {"a": 13.705, "b": 7.226, "c": 7.148}, "sites": [["Zr", "4a", 0, 0, 0], ["Zr", "16g", 0.1355, 0.1675, 0.3338], ["Ga", "8f", 0, 0.1277, 0.6273], ["Se", "8d", 0.2015, 0, 0]], "relaxed_in": "r²SCAN", "starting_structure": "a guess, made by putting other elements into another crystal's structure, and relaxing or resizing it with learned potentials"}, "ground_state": {"method": "r²SCAN", "program": "our DFT code", "energy_above_hull_meV_per_atom": 7, "magnetic_order": "none"}, "notes_on_the_results": {"notes": ["Within 1.5 eV of the Fermi level the density of states, per eV and atom and averaged over about 0.1 eV, is highest (1.06) at −0.90 eV. It stays above half of that from −1.18 to −0.33 eV. Within 1.5 eV of the Fermi level it is lowest (0.19) at −1.35 eV."]}, "run_times": {"this_property": ["Our DFT code, r²SCAN single point with density of states (18 atoms, 180 k-points, 1,089-point k-mesh for the density of states): 81 s on 16 vCPUs (AMD EPYC)."]}}